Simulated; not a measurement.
{"property": "binding of a point defect to a dislocation", "host": "Pt", "host_structure": "fcc", "dislocation": "1/2⟨110⟩ edge dislocation", "burgers_vector": "1/2⟨110⟩, 2.77 Å long", "line": "⟨112⟩", "glide_plane": "{111}", "defect": "Sb in place of Pt", "series": ["Substitutes for Pt, and its vacancy, at the 1/2⟨110⟩ edge dislocation in Pt, by defect", "Sb in place of Pt at the dislocations of Pt, by dislocation", "Substitutional Sb at the 1/2⟨110⟩ edge dislocation in fcc elements, by host"], "definition": "The defect's energy in the perfect crystal less that at its best place found at the core, each over the same cell without it, so that a positive value means attraction. The defect is defined by the atoms added and removed, and may take any shape.", "cell": "A periodic cell of 744 atoms, 9.6 Å long along the line, has two straight dislocations of opposite sign. Each lies 25 Å from the nearest other, and the cell was strained to cancel its mean normal stresses across the line, which leaves shear stresses of up to 0.5 GPa. Like dislocations repeat every 43 Å on a glide plane, which makes a split or spread core narrower than a lone one. One dislocation takes the defect.", "method": "Plane-wave PAW DFT in our DFT code, at 0 K, with no vibrations or spin–orbit coupling. Every run has a cutoff of 330 eV (the middle of its fade, and below the program's default for many elements), with our DFT code's larger frozen core for Pt, and Gaussian smearing of 0.25 eV. PBEsol relaxed the structures, at its own lattice. The values in r²SCAN and RPBE are single points on those, scaled to each one's own volume. Each supercell's energy follows our DFT code's search for lower electronic states, magnetic ones included. The reference is a perfect supercell of 288 atoms with the same length along the line. Forces are under 0.02 eV/Å, with the atoms over 11 Å across the line from the defect held, on a 1×1×2 k-mesh that is shifted by a quarter step. Half-shifted meshes of 2×2×7 and 3×3×7 in the two cells, run from the same moments with no new search, change PBEsol's binding by -0.02 eV, which is added to each method's value. They also decide between places within 0.08 eV.", "search": "At the core the learned potential PET-MAD made 47 relaxations, from unlike sites and from random leaps. DFT relaxed 5 structures: the lowest of those and some sites picked for their strain or bonding. The perfect crystal was searched likewise, with 1 in DFT.", "known_errors": "This kind of calculation narrowly missed its check against measurements. r²SCAN gave 9 of 13 bindings within a factor of 1.5 (median error 18%), while H in Al, N in Fe, O in Ta and Ag in Al were 36 to 70% too weak. Differences between like cases had 13 of 16 signs right, but a median error of 53%, where 50% was allowed. That covers only the hosts Al, Fe, Ni, Cu, Ag, Ta and W. In a test with embedded-atom potentials, this cell bound a vacancy 16% more strongly in Al and 26% more strongly in Cu than a cell over twice as wide. In 5 DFT repeats, a line at least half as long again changed the binding by 0.015 eV (3%) on average. In 11 random cases, a search twice as wide and from another seed changed none by over 0.03 eV (3%). On nine bindings in Al, Cu, Mo and W, eight of them in smaller cells, r²SCAN in VASP differed by 0.012 eV (2%) on average, and by at most 0.035 eV (9%). On 27 in Al, Nb and Ta it differed by 0.029 eV (4%) on average, and most for Fe, whose moments differed too: by 0.12 eV (14%) in Ta, and by 0.23 eV in Nb, where our DFT code found no binding. In 58 tests of r²SCAN, PBEsol and RPBE on small cells, these settings gave forces within 0.5% of those at 600 eV with the default cores.", "binding_energy_eV": {"PBEsol": 0.84, "r²SCAN": 0.87, "RPBE": 0.8}, "agreement": "All find attraction. They span 0.07 eV, or 8% of their mean size.", "by_place": {"about": "PBEsol's binding at each unlike place that it relaxed, on the relaxations' mesh, plus the finer meshes' change of the best place's binding. So the other rows can be 0.1 eV off.", "columns": ["x from the core's middle (Å)", "y", "the clean site's volume (% over the crystal's)", "nearest atoms", "binding (eV)"], "rows": [[-0.5, 1.4, 8.3, "9 Pt at 2.62–3.26 Å", 0.84], [1.0, 1.4, 8.3, "9 Pt at 2.62–3.23 Å", 0.82], [-3.1, -0.9, -1.6, "11 Pt at 2.60–2.92 Å", 0.05], [3.5, -0.9, -1.5, "11 Pt at 2.61–2.91 Å", 0.03], [7.8, -12.2, -0.1, "12 Pt at 2.77–2.82 Å", 0.0, "between the dislocations"]]}, "structures_in_PBEsol": {"about": "Of the main states. Atoms are given in Å from the guest, with z along the line, and at the core y normal to {111}. The crystal's nearest neighbours are 2.77 Å apart. A Löwdin charge depends on its basis, and suits only a comparison of the two places.", "clean_core": {"atoms_unlike_the_crystal's_by_common_neighbour_analysis_in_4.80_ang_of_line": {"hcp": 6, "other": 8}}, "at_the_core": {"ang_from_the_core's_middle": 1.5, "side": "away from the extra half-plane (stretched)", "clean_site's_Voronoi_volume_percent_over_the_crystal's": 8.3, "nearest_atoms": "9 Pt at 2.62–3.26 Å", "ang_off_its_site": 0.16, "host_atoms_that_moved_over_0.3_bonds": 0, "Lowdin_charge_e": 0.13, "moment_added_to_the_cell_muB": 0.0, "atoms": ["Sb 0.00 0.00 0.00", "Pt 0.03 -2.15 -1.48", "Pt 1.61 2.05 0.43", "Pt -1.62 2.08 0.40", "Pt -0.01 1.91 -1.98", "Pt -1.75 -0.04 2.14", "Pt 1.68 -0.06 2.21", "Pt -1.27 -2.39 0.94", "Pt 1.34 -2.39 0.93", "Pt 1.79 -0.06 -2.73", "Pt -1.82 -0.05 -2.76", "Pt 3.30 -0.03 -0.37", "Pt -3.32 0.01 -0.41", "Pt -0.02 2.02 2.86", "Pt -2.57 -2.34 -1.43", "Pt 2.63 -2.37 -1.44", "Pt 0.03 -2.33 3.30"]}, "in_the_perfect_crystal": {"nearest_atoms": "12 Pt at 2.78–2.79 Å", "ang_off_its_site": 0.0, "host_atoms_that_moved_over_0.3_bonds": 0, "Lowdin_charge_e": 0.14, "moment_added_to_the_cell_muB": 0.0, "atoms": ["Sb 0.00 0.00 0.00", "Pt -1.40 0.00 2.41", "Pt 1.40 0.00 2.41", "Pt -1.40 0.00 -2.41", "Pt -1.39 -2.27 -0.80", "Pt 1.39 -2.27 -0.80", "Pt 2.79 0.00 0.00", "Pt 1.40 0.00 -2.41", "Pt 0.00 -2.28 1.61", "Pt -1.40 2.28 0.80", "Pt 1.39 2.28 0.80", "Pt -2.79 0.00 0.00", "Pt 0.00 2.28 -1.61", "Pt 0.00 2.27 3.20", "Pt 0.00 -2.26 -3.20", "Pt 2.78 -2.26 1.60", "Pt -2.78 -2.27 1.60", "Pt -2.78 2.27 -1.61", "Pt 2.78 2.27 -1.61"]}}, "run_times": ["PBEsol relaxation of the host alone in the dipole's cell, with a search for lower electronic states, in our DFT code (744 atoms): 290 s on one H100.", "a search of a defect's sites and shapes, with the learned potential PET-MAD, 2 runs (288 to 744 atoms): 128 to 349 s each on 16 vCPUs (AMD EPYC 9755).", "PBEsol relaxation of the defect in the dipole's cell, with a search for lower electronic states, in our DFT code, 5 runs (744 atoms): 228 to 248 s each on one H100.", "PBEsol single point of the host alone in the dipole's cell, on a finer mesh, in our DFT code (744 atoms): 273 s on one H100.", "PBEsol single point of the defect in the dipole's cell, on a finer mesh, in our DFT code, 2 runs (744 atoms): 166 to 176 s each on one H100.", "r²SCAN single point of the defect in the dipole's cell, with a search for lower electronic states, in our DFT code (744 atoms): 400 s on one H100.", "r²SCAN single point of the host alone in the dipole's cell, with a search for lower electronic states, in our DFT code (744 atoms): 395 s on one H100.", "RPBE single point of the defect in the dipole's cell, with a search for lower electronic states, in our DFT code (744 atoms): 215 s on one H100.", "RPBE single point of the host alone in the dipole's cell, with a search for lower electronic states, in our DFT code (744 atoms): 213 s on one H100.", "PBEsol relaxation of the host alone in the perfect supercell, with a search for lower electronic states, in our DFT code (288 atoms): 32 s on one H100.", "PBEsol relaxation of the defect in the perfect supercell, with a search for lower electronic states, in our DFT code (288 atoms): 34 s on one H100.", "PBEsol single point of the host alone in the perfect supercell, on a finer mesh, in our DFT code (288 atoms): 36 s on one H100.", "PBEsol single point of the defect in the perfect supercell, on a finer mesh, in our DFT code (288 atoms): 33 s on one H100.", "r²SCAN single point of the defect in the perfect supercell, with a search for lower electronic states, in our DFT code (288 atoms): 53 s on one H100.", "r²SCAN single point of the host alone in the perfect supercell, with a search for lower electronic states, in our DFT code (288 atoms): 52 s on one H100.", "RPBE single point of the defect in the perfect supercell, with a search for lower electronic states, in our DFT code (288 atoms): 41 s on one H100.", "RPBE single point of the host alone in the perfect supercell, with a search for lower electronic states, in our DFT code (288 atoms): 32 s on one H100."]}